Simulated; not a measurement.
{"material": "amorphous Si₄₄Ta₂₉Mg₂₇ oxide", "family": "silicate, aluminate and oxynitride glasses", "design": {"Al": 0, "Mg": 27, "Sr": 0, "La": 0, "Y": 0, "Sc": 0, "Ta": 29, "Ti": 0, "nitrogen": 0}, "nominal_atomic_percent": {"Si": 15.3, "Ta": 10.09, "Mg": 9.39, "O": 65.22}, "method": "One small cell of this glass, which a learned potential quenched from the melt. r²SCAN in the DFT code relaxed the atoms without spin, in a cell whose volume the potential had set, and HSE06 was run on the result. A gap lies between a cell's highest filled and lowest empty levels at Γ, so tail and defect states count. The formation energy is from the elements' crystals and O₂ and N₂ molecules, with no correction. The quench is many orders of magnitude faster than any real melt's, and the glass has no hydrogen or pores, so a deposited film may be denser or lighter. This composition may crystallise or unmix when it is really melted.", "check_against_measurements": "None of these values has been checked against measurements.", "atoms_in_the_cell": {"Mg": 7, "O": 51, "Si": 12, "Ta": 8}, "shows_crystalline_order": false, "formation_energy_ev_per_atom": -2.889, "r2scan_gap_ev": 3.404, "hse06_gap_ev": 4.579, "relaxation": {"converged": true, "steps": 10, "energy_change_ev": -0.277, "largest_force_left_ev_per_angstrom": 0.036}, "structure_from_the_learned_potential": {"cubic_cell_side_angstrom": 10.316, "positions_angstrom": {"Mg": [[9.84, 10.081, 1.215], [8.987, 1.246, 4.162], [0.804, 2.521, 5.765], [1.473, 9.255, 9.472], [8.113, 2.689, 6.558], [8.883, 8.673, 9.186], [3.752, 2.447, 6.757]], "O": [[8.761, 6.563, 5.131], [8.426, 4.618, 2.502], [3.504, 8.476, 10.279], [2.032, 3.551, 7.231], [0.637, 5.937, 6.652], [4.388, 3.074, 8.732], [0.121, 2.785, 1.25], [6.365, 7.551, 4.349], [6.671, 4.968, 4.347], [3.757, 5.615, 0.354], [2.327, 2.88, 10.16], [10.204, 9.68, 8.138], [3.962, 5.586, 8.002], [2.417, 2.253, 2.301], [7.326, 2.156, 4.691], [1.22, 5.092, 9.003], [0.978, 10.079, 5.683], [4.33, 5.965, 4.887], [1.203, 0.504, 0.476], [4.309, 0.409, 6.87], [6.252, 2.283, 0.194], [8.965, 7.29, 2.422], [6.193, 5.984, 6.741], [4.089, 7.454, 2.749], [5.242, 0.127, 9.45], [2.781, 0.015, 3.487], [8.111, 7.412, 7.94], [6.298, 6.369, 1.705], [0.475, 5.663, 1.456], [1.23, 8.108, 2.353], [9.469, 1.287, 6.198], [8.692, 9.195, 5.985], [2.614, 2.162, 5.027], [10.183, 2.766, 3.96], [5.522, 7.334, 9.101], [4.737, 1.927, 3.455], [0.517, 5.259, 4.091], [5.101, 3.61, 6.035], [6.947, 0.901, 2.474], [4.011, 8.596, 5.115], [10.228, 8.183, 0.237], [5.866, 8.754, 6.862], [0.859, 7.721, 4.871], [10.022, 10.204, 3.172], [5.931, 10.303, 4.693], [9.791, 3.703, 7.071], [5.803, 8.983, 1.186], [6.954, 2.407, 7.988], [2.724, 8.963, 7.982], [8.185, 10.123, 0.09], [6.29, 4.735, 9.155]], "Si": [[6.203, 1.373, 3.868], [0.75, 4.558, 7.515], [6.018, 3.062, 9.069], [1.543, 2.021, 0.94], [4.965, 9.732, 5.82], [4.681, 7.404, 4.249], [5.51, 4.99, 5.477], [9.956, 10.108, 6.618], [5.529, 5.881, 8.293], [0.088, 7.23, 1.586], [3.134, 1.625, 3.619], [0.122, 6.346, 5.197]], "Ta": [[1.217, 9.316, 3.893], [6.502, 0.373, 0.643], [4.687, 7.335, 0.97], [7.558, 7.71, 6.267], [4.43, 9.036, 8.543], [3.008, 4.468, 9.333], [10.197, 4.129, 2.626], [7.495, 6.195, 3.093]]}}, "structure_relaxed_by_dft": {"cubic_cell_side_angstrom": 10.316, "positions_angstrom": {"Mg": [[9.863, 10.093, 1.231], [9.03, 1.29, 4.206], [0.794, 2.595, 5.79], [1.494, 9.269, 9.536], [8.108, 2.739, 6.545], [8.899, 8.667, 9.209], [3.758, 2.468, 6.765]], "O": [[8.786, 6.559, 5.195], [8.469, 4.602, 2.52], [3.503, 8.46, 10.312], [2.034, 3.592, 7.309], [0.69, 6.012, 6.701], [4.363, 3.015, 8.686], [0.119, 2.805, 1.272], [6.374, 7.537, 4.266], [6.704, 4.963, 4.348], [3.777, 5.607, 0.277], [2.375, 2.916, 10.252], [10.191, 9.7, 8.167], [3.959, 5.531, 7.945], [2.34, 2.3, 2.395], [7.345, 2.156, 4.618], [1.208, 5.116, 9.037], [0.94, 10.099, 5.675], [4.34, 5.947, 4.844], [1.221, 0.526, 0.519], [4.293, 0.321, 6.895], [6.281, 2.22, 0.112], [8.957, 7.295, 2.395], [6.214, 5.974, 6.719], [4.095, 7.448, 2.694], [5.156, 0.097, 9.486], [2.771, 0.055, 3.54], [8.115, 7.416, 7.962], [6.308, 6.268, 1.697], [0.516, 5.692, 1.509], [1.203, 8.186, 2.35], [9.454, 1.304, 6.232], [8.689, 9.186, 6.02], [2.608, 2.182, 5.094], [10.2, 2.797, 4.001], [5.463, 7.288, 9.061], [4.71, 1.962, 3.492], [0.541, 5.244, 4.147], [5.102, 3.593, 5.991], [6.826, 0.837, 2.437], [4.036, 8.569, 5.075], [10.241, 8.198, 0.247], [5.871, 8.727, 6.849], [0.824, 7.746, 4.854], [10.022, 10.25, 3.191], [5.92, 0.022, 4.717], [9.799, 3.775, 7.017], [5.891, 8.856, 1.052], [6.905, 2.362, 7.911], [2.71, 8.961, 8.046], [8.203, 10.146, 0.091], [6.263, 4.685, 9.101]], "Si": [[6.177, 1.382, 3.854], [0.745, 4.614, 7.54], [5.99, 3.017, 9.006], [1.543, 2.047, 0.983], [4.971, 9.695, 5.807], [4.694, 7.377, 4.196], [5.514, 4.978, 5.446], [9.942, 10.13, 6.642], [5.509, 5.832, 8.251], [0.103, 7.241, 1.6], [3.112, 1.667, 3.674], [0.153, 6.356, 5.226]], "Ta": [[1.213, 9.347, 3.903], [6.499, 0.353, 0.614], [4.68, 7.315, 0.9], [7.587, 7.681, 6.285], [4.441, 9.034, 8.487], [2.996, 4.439, 9.278], [10.234, 4.137, 2.658], [7.487, 6.183, 3.066]]}}, "run_times": ["a learned potential's quench at 7 K/ps in LAMMPS, 4 melts to a run, 4 runs (397 to 399 atoms): 3,534 to 4,648 s each on 4 vCPUs (AMD EPYC).", "a learned potential's quench of 6 small cells in LAMMPS (80 atoms): 268 s on 4 vCPUs (AMD EPYC).", "r²SCAN relaxation, 6 runs (78 to 80 atoms): 56 to 125 s each on 16 vCPUs (Intel Xeon).", "r²SCAN single point, 6 runs (78 to 80 atoms): 6 to 19 s each on 16 vCPUs (AMD EPYC, Intel Xeon).", "HSE06 single point, 6 runs (78 to 80 atoms): 11 to 40 s each on 16 vCPUs (AMD EPYC, Intel Xeon)."]}